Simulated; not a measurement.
{"step": "Al(N(CH3)2)2Cl* → Al(N(CH3)2)Cl* + N(CH3)2*", "face": "RhAl(110)", "method": "r²SCAN+rVV10 single points in two plane-wave PAW programs, our DFT code and VASP 6.6.1 (at 600 eV, mostly on its GW or hard potentials, with real-space projectors and from a rough start in RPBE), on a saddle and the minima on its two sides, as rev-vdW-DF2 made them from a learned potential's path. They share the slab of 64 atoms, the k-mesh and the smearing. Both values are without spin, so that they can be compared. rev-vdW-DF2 found no moment at the saddle, though r²SCAN may have a lower, magnetic state. The minima needn't be the lowest states of the reactants and products, and a star marks what is adsorbed. This tests the programs, and says nothing of the functional's own error.", "bonded": {"before": "Al to 2 Al and 1 Rh; N to 1 Al (×2)", "top": "Al to 2 Al and 1 Rh; N to 1 Al (×2)", "after": "Al to 2 Al and 2 Rh; N to 1 Al; N to 1 Al and 1 Rh"}, "top_above_the_minimum_before_it_eV": {"our DFT code": 0.7, "VASP": 0.704, "difference": "0.004 eV, 0.6% of their mean size"}, "top_above_the_minimum_after_it_eV": {"our DFT code": 0.582, "VASP": 0.589, "difference": "0.007 eV, 1.2% of their mean size"}, "run_times": ["r²SCAN+rVV10 single point on a slab in our DFT code, with a search for lower electronic states, 3 runs (84 atoms): 93 to 210 s each on 16 vCPUs (AMD EPYC, Intel Xeon)."]}